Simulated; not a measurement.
{"material": "Pm-3m NiAl(110) on I-42d MgGeAs₂(110)", "family": "metals on semiconductors and insulators", "design": {"substrate": "MgGeAs2", "film": "NiAl", "fit": 1}, "method": "One abrupt interface between two stoichiometric slabs in vacuum, at 0 K, with the film strained to the substrate. Indices are on the axes of each space group's standard setting. Each crystal was relaxed beforehand in r²SCAN+rVV10 in VASP. The learned potential PET-MAD ranked its faces and endings, and with D3 chose the arrangement, and but for magnetic metals and some other magnets set the film's thinning and inner displacements and each slab's far face, which DFT holds as they are. r²SCAN+rVV10 in our DFT code (PAW, 480 eV, dipole correction) relaxed up to 6 Å on each side of the interface, and the same atoms of each slab alone, for up to three pairs of endings. The values are those of the pair with the highest work of separation less the cost of its two cuts, which is the potential's less what the bare slabs gain in DFT. Band edges are those of the unstrained bulk crystals in HSE06, plus any spin–orbit shift from r²SCAN in VASP, lined up by the atoms' potentials in each slab's middle, and followed to the interface along any field there.", "check_against_measurements": {"summary": "The barriers were compared with published measurements on 249 pairs, whatever face was measured and with a pair's two barriers related by its measured gap, and were 0.45 eV off for electrons and 0.53 for holes (root mean square), with the largest misses on wide gaps. Their differences between two substrates under one metal beat predicting none, though for electrons only narrowly without the gaps of over 5 eV, but those between two metals on one substrate didn't: they were 0.44 eV off against 0.38, though 70% of those measured at 0.2 eV or more had the right sign. The works were compared with those of 62 pairs, mostly from liquid drops on ceramics or glass and then raised by 28% (the median by which the solid metals' calculated surface energies exceed their liquids' measured surface tensions), and were 0.76 J/m² too high on average, most of all on nitrides, SiC and diamond, and their differences were worse than predicting none (1.04 against 0.54 J/m²). The dipole is unchecked. Where two metals' barriers were calculated to differ by 0.65 eV or more, the measured difference was typically a third of that, so a ranking of metals is the calculation's, and may not hold in real contacts. The 25 electron barriers that were calculated at 0.6 eV or less, with 1.5 eV or more for holes, were 0.5 eV too low on average. About a fifth of the library was added after this comparison: most of its magnets, ordered alloys and semimetals, every crystal of over 24 atoms, and those with Pr, Nd or a noble gas. Eleven electron barriers with those metals, seven of them Cr's, were then 0.77 eV off, or 0.43 without Cr on BN, which was 2.2 eV too low. Three more were stopped unfinished.", "properties": {"electron barrier": {"bar": "missed, with an error in a change of substrate of 0.63 eV, against a bar of 0.40 and 1.31 for predicting no change", "least_change_taken_as_resolved": "0.65 eV"}, "hole barrier": {"bar": "missed, with an error in a change of substrate of 0.80 eV, against a bar of 0.40 and 1.71 for predicting no change", "least_change_taken_as_resolved": "0.8 eV"}}, "failed": {"a barrier's change between two metals on one substrate": "an error of 0.44 eV, against a bar of 0.40 and 0.38 for predicting no change", "work of separation": "an error in a change of 1.04 J/m², against a bar of 0.45 and 0.54 for predicting no change"}}, "known_limit": "Against measurements of liquid metals on crystals with a gap, this method's works of separation did worse than predicting no change. They are those of ideal, clean faces, and can be many times the measured ones, above all on diamond, SiC and nitrides. Our DFT code often warns that a k-mesh, which is shifted off Γ, lacks the crystal's symmetry. For 107 bulk crystals with that warning, the HSE06 gaps were within 0.1 eV of VASP's. Its effect on the slabs is untested.", "warnings": ["Nothing tests whether the two crystals would react, or whether this interface could be grown. Other faces, endings or oxygen contents can give very different values."], "substrate": {"formula": "MgGeAs2", "space_group": "I-42d", "lattice_lengths_A": [5.944, 5.944, 11.071], "face": "(110)", "cells_in_the_ending": 1, "outer_planes_before_relaxing": "MgGeAs₂, MgGeAs₂ at 2.2 Å", "hse06_gap_eV": 1.51, "r2scan_rvv10_gap_without_spin_orbit_coupling_eV": 1.25, "spin_orbit_coupling_included": true, "bare_ionisation_energy_eV": 5.35, "bare_electron_affinity_eV": 3.83}, "film": {"formula": "NiAl", "space_group": "Pm-3m", "lattice_lengths_A": [2.857, 2.857, 2.857], "face": "(110)", "cells_in_the_ending": 1, "outer_planes_before_relaxing": "NiAl, NiAl at 2.0 Å", "note": "The lattice lengths are the unstrained crystal's, and the bare levels the strained film's.", "bare_work_function_eV": 4.87}, "fit": "4 cells of NiAl(110) on 1 of MgGeAs₂(110), with [1-1-2] along [1-11], in 46.5 Å² and 92 atoms; the film is strained by +4.0% and −3.1% in the plane and +0.7% along its normal", "values": {"electron_barrier_eV": 0.58, "hole_barrier_eV": 0.93, "work_of_separation_J_per_m2": 1.53, "shortest_distance_across_A": 2.42, "interface_dipole_eV": 0.45}, "standard_errors": {}, "definitions": {"electron_barrier_eV": "The substrate's conduction edge less the Fermi level.", "hole_barrier_eV": "The Fermi level less the substrate's valence edge.", "work_of_separation_J_per_m2": "The energy to part the interface into two relaxed slabs, with the film still strained.", "shortest_distance_across_A": "The shortest distance between an atom of the substrate and one of the film.", "interface_dipole_eV": "How far joining raises the film's levels against the substrate's, from where a common vacuum level puts them."}, "search": ["the learned potential PET-MAD, with D3's dispersion, relaxed 32 placings, and has a work of separation of 1.56 J/m² for this one", "MgGeAs₂ ends, before relaxing and in one cell of its face, in MgGeAs₂, MgGeAs₂ at 2.2 Å", "NiAl ends, before relaxing and in one cell of its face, in NiAl, NiAl at 2.0 Å"], "other_endings": [], "bonding": "shortest distance across 2.42 Å (Ni–As, the film's atom first); contacts within 1.17 times their covalent radii and 0.7 Å of both atoms' shortest: Ni–As 8.6 per nm² at 2.42–2.80 Å, Ni–Ge 2.1 per nm² at 2.49 Å, Al–As 4.3 per nm² at 2.54–2.68 Å, Ni–Mg 2.1 per nm² at 2.67 Å, Al–Ge 4.3 per nm² at 2.71–2.77 Å, Al–Mg 4.3 per nm² at 2.88–2.90 Å", "structure": {"cell_A": [[6.95, 0.0, 0.0], [-1.867, 6.695, 0.0], [0.0, 0.0, 48.0]], "symbols": "As Mg Ge As As Mg Ge As As Mg Ge As As Mg Ge As As Mg Ge As As Mg Ge As As Mg Ge As As Mg Ge As As Mg Ge As As Mg Ge As As Mg Ge As Ni Al Ni Al Ni Al Ni Al Ni Al Ni Al Ni Al Ni Al Ni Al Ni Al Ni Al Ni Al Ni Al Ni Al Ni Al Ni Al Ni Al Ni Al Ni Al Ni Al Ni Al Ni Al Ni Al Ni Al", "substrate_atoms": 44, "positions_from_the_learned_potential_A": [[2.47, 0.64, 7.06], [2.82, 3.09, 7.84], [-1.38, 6.54, 7.93], [5.22, 4.19, 7.43], [5.89, 0.88, 9.44], [3.42, 0.01, 9.46], [-0.91, 3.31, 9.55], [1.39, 4.11, 9.72], [4.88, 4.09, 11.57], [5.07, 6.69, 11.69], [2.56, 3.35, 11.7], [2.45, 0.91, 11.76], [1.5, 4.27, 13.68], [-0.93, 3.35, 13.79], [1.61, 6.7, 13.79], [5.79, 0.75, 13.89], [2.31, 0.75, 15.79], [2.54, 3.35, 15.89], [-1.87, 6.7, 15.89], [4.98, 4.27, 15.99], [5.91, 0.92, 17.89], [1.61, 6.7, 17.99], [-0.93, 3.35, 17.99], [1.38, 4.1, 18.1], [4.85, 4.1, 19.99], [-1.87, 6.7, 20.09], [2.54, 3.35, 20.09], [2.44, 0.92, 20.2], [1.5, 4.27, 22.09], [-0.93, 3.35, 22.19], [1.61, 6.7, 22.19], [5.79, 0.75, 22.3], [2.29, 0.77, 24.2], [2.58, 3.35, 24.27], [5.08, 6.68, 24.27], [5.02, 4.25, 24.45], [5.85, 0.94, 26.23], [3.4, 0.04, 26.43], [-0.81, 3.35, 26.42], [1.48, 4.15, 26.5], [5.03, 4.01, 28.56], [6.92, 0.06, 28.34], [2.61, 3.45, 28.56], [2.44, 0.87, 28.77], [4.32, 1.19, 40.82], [1.95, 0.35, 40.94], [1.18, 6.2, 38.82], [3.21, 2.02, 38.87], [4.31, 1.18, 36.83], [1.94, 0.34, 36.82], [1.18, 6.2, 34.79], [3.21, 2.03, 34.8], [4.34, 1.2, 32.8], [1.95, 0.37, 32.76], [1.18, 6.25, 30.75], [3.27, 2.04, 30.85], [4.66, 6.21, 40.82], [2.28, 5.37, 40.94], [3.38, 4.53, 38.82], [5.42, 0.35, 38.87], [4.65, 6.2, 36.83], [2.28, 5.36, 36.82], [3.39, 4.53, 34.78], [5.43, 0.34, 34.81], [4.67, 6.21, 32.79], [2.29, 5.38, 32.75], [3.29, 4.51, 30.71], [5.41, 0.35, 30.79], [2.12, 2.86, 40.82], [-0.26, 2.02, 40.94], [0.84, 1.18, 38.82], [1.01, 3.69, 38.87], [2.11, 2.85, 36.83], [-0.26, 2.01, 36.82], [0.85, 1.2, 34.78], [1.01, 3.7, 34.8], [2.1, 2.87, 32.77], [-0.25, 2.03, 32.7], [0.81, 1.1, 30.64], [0.99, 3.7, 30.72], [-0.09, 4.53, 40.82], [4.49, 3.7, 40.94], [5.59, 2.86, 38.82], [-1.19, 5.37, 38.87], [-0.09, 4.52, 36.83], [4.48, 3.69, 36.82], [5.58, 2.85, 34.77], [-1.19, 5.36, 34.8], [-0.08, 4.55, 32.76], [4.5, 3.72, 32.73], [5.61, 2.9, 30.63], [-1.19, 5.36, 30.77]], "relaxed_positions_A": [[2.47, 0.64, 7.06], [2.82, 3.09, 7.84], [-1.38, 6.54, 7.93], [5.22, 4.19, 7.43], [5.89, 0.88, 9.44], [3.42, 0.01, 9.46], [-0.91, 3.31, 9.55], [1.39, 4.11, 9.72], [4.88, 4.09, 11.57], [5.07, 6.69, 11.69], [2.56, 3.35, 11.7], [2.45, 0.91, 11.76], [1.5, 4.27, 13.68], [-0.93, 3.35, 13.79], [1.61, 6.7, 13.79], [5.79, 0.75, 13.89], [2.31, 0.75, 15.79], [2.54, 3.35, 15.89], [-1.87, 6.7, 15.89], [4.98, 4.27, 15.99], [5.91, 0.92, 17.89], [1.61, 6.7, 17.99], [-0.93, 3.35, 17.99], [1.38, 4.1, 18.1], [4.85, 4.1, 19.99], [-1.87, 6.7, 20.09], [2.54, 3.35, 20.09], [2.44, 0.92, 20.2], [1.5, 4.27, 22.09], [-0.93, 3.35, 22.19], [1.61, 6.7, 22.19], [5.79, 0.75, 22.3], [2.3, 0.76, 24.19], [2.6, 3.35, 24.28], [5.08, 6.67, 24.27], [5.03, 4.26, 24.44], [5.84, 0.95, 26.2], [3.39, 0.02, 26.45], [-0.8, 3.36, 26.42], [1.5, 4.13, 26.49], [5.03, 4.04, 28.56], [6.91, 0.08, 28.33], [2.61, 3.43, 28.56], [2.44, 0.87, 28.76], [4.32, 1.2, 40.83], [1.95, 0.36, 40.95], [1.18, 6.21, 38.83], [3.22, 2.03, 38.88], [4.32, 1.19, 36.84], [1.94, 0.35, 36.83], [1.17, 6.19, 34.81], [3.21, 2.02, 34.8], [4.34, 1.19, 32.8], [1.95, 0.37, 32.77], [1.17, 6.28, 30.74], [3.27, 2.04, 30.86], [4.66, 6.22, 40.83], [2.29, 5.38, 40.95], [3.39, 4.54, 38.83], [5.42, 0.36, 38.88], [4.66, 6.21, 36.84], [2.28, 5.37, 36.83], [3.39, 4.53, 34.79], [5.42, 0.34, 34.81], [4.68, 6.21, 32.79], [2.28, 5.38, 32.74], [3.29, 4.51, 30.7], [5.42, 0.36, 30.78], [2.12, 2.87, 40.83], [-0.25, 2.04, 40.95], [0.84, 1.19, 38.83], [1.01, 3.7, 38.88], [2.11, 2.86, 36.84], [-0.26, 2.03, 36.83], [0.84, 1.21, 34.78], [1.0, 3.7, 34.8], [2.09, 2.87, 32.77], [-0.26, 2.03, 32.69], [0.83, 1.1, 30.65], [0.99, 3.7, 30.72], [-0.08, 4.55, 40.83], [4.49, 3.71, 40.95], [5.59, 2.87, 38.83], [-1.19, 5.38, 38.88], [-0.09, 4.54, 36.84], [4.49, 3.7, 36.83], [5.58, 2.84, 34.77], [-1.19, 5.37, 34.8], [-0.09, 4.54, 32.74], [4.49, 3.71, 32.73], [5.61, 2.92, 30.62], [-1.2, 5.37, 30.77]], "largest_force_eV_per_A": 0.027}, "run_times": ["structure search with the learned potential PET-MAD and D3 (92 atoms): 152 s on 16 vCPUs (AMD EPYC).", "r²SCAN+rVV10 potentials and edges of a bulk crystal in our DFT code (8 atoms): 6 s on 16 vCPUs (AMD EPYC).", "HSE06 band edges of a bulk crystal in our DFT code (8 atoms): 21 s on 16 vCPUs (AMD EPYC).", "r²SCAN+rVV10 relaxation of a slab in our DFT code, 3 runs (44 to 92 atoms): 56 to 1,012 s each on 16 vCPUs (AMD EPYC, Intel Xeon).", "r²SCAN+rVV10 single point of a slab in our DFT code, 3 runs (44 to 92 atoms): 51 to 547 s each on 16 vCPUs (AMD EPYC, Intel Xeon)."]}